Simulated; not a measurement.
{"material": "P6₃/mmc Pm(0001) on Pnma YF₃(111)", "family": "metals on semiconductors and insulators", "design": {"substrate": "YF3", "film": "Pm", "fit": 1}, "method": "One abrupt interface between two stoichiometric slabs in vacuum, at 0 K, with the film strained to the substrate. Indices are on the axes of each space group's standard setting. Each crystal was relaxed beforehand in r²SCAN+rVV10 in VASP. The learned potential PET-MAD ranked its faces and endings, and with D3 chose the arrangement, and but for magnetic metals and some other magnets set the film's thinning and inner displacements and each slab's far face, which DFT holds as they are. r²SCAN+rVV10 in our DFT code (PAW, 480 eV, dipole correction) relaxed up to 6 Å on each side of the interface, and the same atoms of each slab alone, for up to three pairs of endings. The values are those of the pair with the highest work of separation less the cost of its two cuts, which is the potential's less what the bare slabs gain in DFT. Band edges are those of the unstrained bulk crystals in HSE06, plus any spin–orbit shift from r²SCAN in VASP, lined up by the atoms' potentials in each slab's middle, and followed to the interface along any field there.", "check_against_measurements": {"summary": "The barriers were compared with published measurements on 249 pairs, whatever face was measured and with a pair's two barriers related by its measured gap, and were 0.45 eV off for electrons and 0.53 for holes (root mean square), with the largest misses on wide gaps. Their differences between two substrates under one metal beat predicting none, though for electrons only narrowly without the gaps of over 5 eV, but those between two metals on one substrate didn't: they were 0.44 eV off against 0.38, though 70% of those measured at 0.2 eV or more had the right sign. The works were compared with those of 62 pairs, mostly from liquid drops on ceramics or glass and then raised by 28% (the median by which the solid metals' calculated surface energies exceed their liquids' measured surface tensions), and were 0.76 J/m² too high on average, most of all on nitrides, SiC and diamond, and their differences were worse than predicting none (1.04 against 0.54 J/m²). The dipole is unchecked. Where two metals' barriers were calculated to differ by 0.65 eV or more, the measured difference was typically a third of that, so a ranking of metals is the calculation's, and may not hold in real contacts. The 25 electron barriers that were calculated at 0.6 eV or less, with 1.5 eV or more for holes, were 0.5 eV too low on average. About a fifth of the library was added after this comparison: most of its magnets, ordered alloys and semimetals, every crystal of over 24 atoms, and those with Pr, Nd or a noble gas. Eleven electron barriers with those metals, seven of them Cr's, were then 0.77 eV off, or 0.43 without Cr on BN, which was 2.2 eV too low. Three more were stopped unfinished.", "properties": {"electron barrier": {"bar": "missed, with an error in a change of substrate of 0.63 eV, against a bar of 0.40 and 1.31 for predicting no change", "least_change_taken_as_resolved": "0.65 eV"}, "hole barrier": {"bar": "missed, with an error in a change of substrate of 0.80 eV, against a bar of 0.40 and 1.71 for predicting no change", "least_change_taken_as_resolved": "0.8 eV"}}, "failed": {"a barrier's change between two metals on one substrate": "an error of 0.44 eV, against a bar of 0.40 and 0.38 for predicting no change", "work of separation": "an error in a change of 1.04 J/m², against a bar of 0.45 and 0.54 for predicting no change"}}, "known_limit": "Against measurements of liquid metals on crystals with a gap, this method's works of separation did worse than predicting no change. They are those of ideal, clean faces, and can be many times the measured ones, above all on diamond, SiC and nitrides.", "warnings": ["The 4f electrons of Pm are held in the core, as for a trivalent atom, by pslibrary's PAW files with an added f projector that was set by agreement with VASP.", "Nothing tests how far the two crystals would react in time, or whether this interface could be grown. Other faces, endings or oxygen contents can give very different values."], "caution": "Some of these results are doubtful; see the notes after them.", "substrate": {"formula": "YF3", "space_group": "Pnma", "lattice_lengths_A": [6.37, 6.835, 4.34], "face": "(111)", "cells_in_the_ending": 1, "outer_planes_before_relaxing": "F, F₃ at 0.5 Å, YF₂ at 1.1 Å, Y at 1.4 Å (the cut goes through a plane of F₂, and leaves it partly filled, with F)", "on_the_relaxed_bare_face": "each element's outermost atom lies at a depth of 0.0 Å for F and 1.0 Å for Y", "hse06_gap_eV": 10.31, "r2scan_rvv10_gap_without_spin_orbit_coupling_eV": 8.72, "spin_orbit_coupling_included": true, "bare_ionisation_energy_eV": 10.42, "bare_electron_affinity_eV": 0.11}, "film": {"formula": "Pm", "space_group": "P6_3/mmc", "lattice_lengths_A": [3.66, 3.66, 11.747], "face": "(0001)", "cells_in_the_ending": 1, "outer_planes_before_relaxing": "Pm, Pm at 2.9 Å", "note": "The lattice lengths are the unstrained crystal's, and the bare levels the strained film's.", "bare_work_function_eV": 3.43}, "fit": "11 cells of Pm(0001) on 2 of YF₃(111), with [14-50] along [1-10], in 119.0 Å² and 236 atoms; the film is strained by −3.4% and −3.5% in the plane and +5.1% along its normal", "values": {"electron_barrier_eV": 2.39, "hole_barrier_eV": 7.93, "work_of_separation_J_per_m2": 1.17, "shortest_distance_across_A": 2.29, "interface_dipole_eV": 0.94}, "standard_errors": {}, "definitions": {"electron_barrier_eV": "The substrate's conduction edge less the Fermi level.", "hole_barrier_eV": "The Fermi level less the substrate's valence edge.", "work_of_separation_J_per_m2": "The energy to part the interface into two relaxed slabs, with the film still strained.", "shortest_distance_across_A": "The shortest distance between an atom of the substrate and one of the film.", "interface_dipole_eV": "How far joining raises the film's levels against the substrate's, from where a common vacuum level puts them."}, "search": ["the learned potential PET-MAD, with D3's dispersion, relaxed 32 placings, and has a work of separation of 1.22 J/m² for this one", "YF₃ ends, before relaxing and in one cell of its face, in F, F₃ at 0.5 Å, YF₂ at 1.1 Å, Y at 1.4 Å (the cut goes through a plane of F₂, and leaves it partly filled, with F)", "Pm ends, before relaxing and in one cell of its face, in Pm, Pm at 2.9 Å", "the potential has no spin, and was given La in place of Pm"], "other_endings": [], "bonding": "shortest distance across 2.29 Å (Pm–F, the film's atom first); contacts within 1.17 times their covalent radii and 0.7 Å of both atoms' shortest: Pm–F 14.3 per nm² at 2.29–2.93 Å, Pm–Y 2.5 per nm² at 3.56–4.15 Å", "structure": {"cell_A": [[-5.264, 7.719, 0.0], [-10.151, -7.719, 0.0], [0.0, 0.0, 43.2]], "symbols": "F F F F Y F F Y Y F F Y F F F F F F F F Y F F Y Y F F Y F F F F F F F F Y F F Y Y F F Y F F F F F F F F Y F F Y Y F F Y F F F F F F F F Y F F Y Y F F Y F F F F F F F F Y F F Y Y F F Y F F F F F F F F Y F F Y Y F F Y F F F F F F F F Y F F Y Y F F Y F F F F F F F F Y F F Y Y F F Y F F F F F F F F Y F F Y Y F F Y F F F F F F F F Y F F Y Y F F Y F F F F F F F F Y F F Y Y F F Y F F F F Pm Pm Pm Pm Pm Pm Pm Pm Pm Pm Pm Pm Pm Pm Pm Pm Pm Pm Pm Pm Pm Pm Pm Pm Pm Pm Pm Pm Pm Pm Pm Pm Pm Pm Pm Pm Pm Pm Pm Pm Pm Pm Pm Pm", "substrate_atoms": 192, "positions_from_the_learned_potential_A": [[-4.16, 3.01, 6.54], [-9.79, -2.45, 6.81], [-4.16, -0.11, 7.11], [-6.36, 1.55, 7.13], [-6.13, 3.66, 7.58], [-8.26, -0.3, 7.71], [-4.3, 5.2, 7.61], [-2.74, 3.54, 8.07], [-13.82, -0.4, 8.22], [-12.1, -2.17, 8.43], [-10.66, -4.54, 8.36], [-10.26, -0.81, 8.45], [-2.31, 1.49, 8.82], [-4.68, 2.95, 9.15], [-8.91, -2.55, 9.22], [-4.42, 0.2, 9.65], [-6.78, 1.13, 9.74], [-12.5, -4.04, 10.24], [-14.19, -1.6, 10.26], [-8.96, -0.23, 10.37], [-11.1, -5.75, 10.73], [-10.82, -1.96, 10.89], [-9.26, -4.4, 10.93], [-5.1, 1.8, 11.14], [-8.65, -2.23, 11.46], [-4.5, 3.95, 11.64], [-2.91, 1.48, 11.75], [-12.78, -2.44, 11.88], [-12.53, -0.2, 12.2], [-7.18, 1.19, 12.31], [-11.35, -4.17, 12.41], [-4.48, 6.2, 12.85], [-9.25, -0.59, 12.95], [-4.82, 2.06, 13.39], [-8.99, -3.29, 13.49], [-11.35, -1.91, 13.6], [-3.39, 0.35, 13.91], [-3.11, 4.14, 14.03], [-1.54, 1.67, 14.13], [-7.55, 0.14, 14.31], [-11.06, -3.91, 14.67], [-6.92, 2.27, 14.84], [-13.06, -0.2, 14.94], [-5.07, 3.6, 15.06], [-4.82, 5.85, 15.37], [-9.63, -0.48, 15.48], [-3.64, 1.88, 15.59], [-9.37, -3.18, 16.03], [-11.69, -2.26, 16.12], [-7.26, 0.4, 16.56], [-11.43, -4.96, 16.67], [-3.64, 4.14, 16.78], [-13.54, -1.32, 17.09], [-5.55, 2.48, 17.21], [-3.98, 0.01, 17.31], [-9.99, -1.53, 17.48], [-3.36, 2.14, 17.84], [-1.66, 0.61, 18.02], [-5.36, 5.86, 18.12], [-9.96, -5.79, 18.24], [-9.71, -3.53, 18.55], [-12.07, -2.15, 18.66], [-6.09, 0.22, 18.76], [-11.81, -4.85, 19.2], [-3.98, 3.8, 19.3], [-9.71, -1.27, 19.74], [-3.72, 1.09, 19.84], [-6.09, 2.49, 20.0], [-5.81, 4.75, 20.2], [-10.41, -6.89, 20.44], [-14.11, -1.66, 20.48], [-12.4, -3.18, 20.62], [-5.78, 0.47, 20.97], [-11.78, -1.06, 21.22], [-10.2, -3.54, 21.39], [-2.24, 0.3, 21.35], [-2.0, 2.53, 21.72], [-4.39, 3.93, 21.87], [-8.57, -1.51, 21.98], [-4.11, 1.17, 22.42], [-6.43, 2.08, 22.54], [-12.19, -2.91, 22.93], [-13.88, -0.68, 22.99], [-0.83, 0.84, 23.19], [-10.75, -4.62, 23.42], [-10.39, -0.94, 23.65], [-8.81, -3.46, 24.09], [-4.73, 2.86, 23.81], [-8.19, -1.22, 24.16], [-4.13, 4.96, 24.65], [-2.6, 2.56, 24.34], [-12.37, -1.33, 24.6], [-4.52, 0.92, 24.98], [-6.9, 2.39, 25.15], [-11.2, -3.16, 25.2], [-14.33, -0.35, 25.38], [-6.6, -4.71, 6.54], [-7.35, 5.27, 6.81], [-11.87, -0.11, 7.11], [-8.8, -6.17, 7.13], [-8.58, -4.06, 7.58], [-0.55, -0.3, 7.71], [-6.74, -2.52, 7.61], [-10.44, 3.54, 8.07], [-6.11, -0.4, 8.22], [-4.39, -2.17, 8.43], [-8.22, 3.18, 8.36], [-2.55, -0.81, 8.45], [-10.02, 1.49, 8.82], [-7.12, -4.77, 9.15], [-6.46, 5.17, 9.22], [-12.12, 0.2, 9.65], [-9.22, -6.59, 9.74], [-10.06, 3.68, 10.24], [-6.48, -1.6, 10.26], [-1.25, -0.23, 10.37], [-8.66, 1.97, 10.73], [-3.11, -1.96, 10.89], [-6.82, 3.32, 10.93], [-12.81, 1.8, 11.14], [-6.21, 5.49, 11.46], [-6.94, -3.77, 11.64], [-10.62, 1.48, 11.75], [-5.08, -2.44, 11.88], [-4.82, -0.2, 12.2], [-9.63, -6.53, 12.31], [-8.91, 3.55, 12.41], [-6.92, -1.52, 12.85], [-1.54, -0.59, 12.95], [-12.53, 2.06, 13.39], [-6.54, 4.43, 13.49], [-3.64, -1.91, 13.6], [-11.1, 0.35, 13.91], [-5.55, -3.58, 14.03], [-9.25, 1.67, 14.13], [-9.99, -7.58, 14.31], [-8.62, 3.81, 14.67], [-9.37, -5.44, 14.84], [-5.36, -0.2, 14.94], [-7.52, -4.12, 15.06], [-7.26, -1.86, 15.37], [-1.92, -0.48, 15.48], [-11.35, 1.88, 15.59], [-6.92, 4.54, 16.03], [-3.98, -2.26, 16.12], [-9.71, -7.32, 16.56], [-8.99, 2.76, 16.67], [-6.09, -3.57, 16.78], [-5.83, -1.32, 17.09], [-7.99, -5.24, 17.21], [-11.69, 0.01, 17.31], [-2.28, -1.53, 17.48], [-11.06, 2.14, 17.84], [-9.37, 0.61, 18.02], [-7.8, -1.86, 18.12], [-7.52, 1.93, 18.24], [-7.26, 4.19, 18.55], [-4.36, -2.15, 18.66], [-13.79, 0.22, 18.76], [-9.37, 2.87, 19.2], [-6.43, -3.92, 19.3], [-2.0, -1.27, 19.74], [-11.43, 1.09, 19.84], [-8.54, -5.23, 20.06], [-8.26, -2.98, 20.2], [-7.98, 0.8, 20.46], [-6.42, -1.66, 20.5], [-4.69, -3.18, 20.6], [-13.49, 0.47, 21.01], [-4.09, -1.06, 21.22], [-7.79, 4.19, 21.32], [-9.95, 0.27, 21.38], [-9.74, 2.53, 21.78], [-6.84, -3.76, 21.9], [-6.1, 6.28, 21.92], [-11.77, 1.15, 22.42], [-8.79, -5.62, 22.78], [-4.47, -2.92, 22.91], [-6.21, -0.6, 23.02], [-8.59, 0.81, 23.28], [-8.24, 3.12, 23.38], [-2.69, -0.79, 23.53], [-6.39, 4.43, 23.7], [-6.9, -4.85, 23.84], [-5.79, 6.56, 24.13], [-6.41, -2.73, 24.56], [-10.06, 2.65, 24.62], [-4.61, -1.27, 24.48], [-12.11, 0.89, 24.93], [-10.4, -5.62, 25.53], [-8.55, 4.73, 25.12], [-6.58, -0.5, 25.54], [-7.4, 1.14, 36.66], [-8.62, -0.5, 33.6], [-9.18, 1.17, 30.48], [-9.23, -0.41, 27.93], [-4.15, 2.55, 36.66], [-5.37, 0.91, 33.6], [-6.41, 2.84, 30.2], [-5.71, 1.08, 27.34], [-11.06, -3.77, 36.66], [-2.12, 2.31, 33.6], [-3.07, 3.56, 30.52], [-2.51, 1.82, 26.74], [-10.24, 3.25, 36.66], [-11.46, 1.61, 33.6], [-7.16, -4.73, 30.35], [-11.67, 1.46, 27.33], [-6.99, 4.65, 36.66], [-8.21, 3.01, 33.6], [-9.27, 4.53, 30.4], [-8.61, 3.04, 27.06], [-13.89, -1.66, 36.66], [-4.96, 4.42, 33.6], [-5.52, 5.98, 30.61], [-4.79, 4.59, 27.31], [-10.65, -0.26, 36.66], [-11.87, -1.9, 33.6], [-12.53, -0.3, 30.62], [-12.17, -2.3, 28.33], [-7.81, -2.37, 36.66], [-9.03, -4.0, 33.6], [-9.45, -2.54, 30.58], [-9.32, -3.77, 26.9], [-4.56, -0.96, 36.66], [-5.78, -2.6, 33.6], [-6.3, -0.88, 30.42], [-6.55, -2.61, 27.38], [-1.32, 0.44, 36.66], [-2.53, -1.2, 33.6], [-3.17, 0.41, 30.33], [-2.61, -1.53, 27.83], [-8.22, -5.87, 36.66], [-14.7, 0.21, 33.6], [-10.32, -5.71, 30.15], [-9.65, -7.33, 27.61]], "relaxed_positions_A": [[-4.16, 3.01, 6.54], [-9.79, -2.45, 6.81], [-4.16, -0.11, 7.11], [-6.36, 1.55, 7.13], [-6.13, 3.66, 7.58], [-8.26, -0.3, 7.71], [-4.3, 5.2, 7.61], [-2.74, 3.54, 8.07], [-13.82, -0.4, 8.22], [-12.1, -2.17, 8.43], [-10.66, -4.54, 8.36], [-10.26, -0.81, 8.45], [-2.31, 1.49, 8.82], [-4.68, 2.95, 9.15], [-8.91, -2.55, 9.22], [-4.42, 0.2, 9.65], [-6.78, 1.13, 9.74], [-12.5, -4.04, 10.24], [-14.19, -1.6, 10.26], [-8.96, -0.23, 10.37], [-11.1, -5.75, 10.73], [-10.82, -1.96, 10.89], [-9.26, -4.4, 10.93], [-5.1, 1.8, 11.14], [-8.65, -2.23, 11.46], [-4.5, 3.95, 11.64], [-2.91, 1.48, 11.75], [-12.78, -2.44, 11.88], [-12.53, -0.2, 12.2], [-7.18, 1.19, 12.31], [-11.35, -4.17, 12.41], [-4.48, 6.2, 12.85], [-9.25, -0.59, 12.95], [-4.82, 2.06, 13.39], [-8.99, -3.29, 13.49], [-11.35, -1.91, 13.6], [-3.39, 0.35, 13.91], [-3.11, 4.14, 14.03], [-1.54, 1.67, 14.13], [-7.55, 0.14, 14.31], [-11.06, -3.91, 14.67], [-6.92, 2.27, 14.84], [-13.06, -0.2, 14.94], [-5.07, 3.6, 15.06], [-4.82, 5.85, 15.37], [-9.63, -0.48, 15.48], [-3.64, 1.88, 15.59], [-9.37, -3.18, 16.03], [-11.69, -2.26, 16.12], [-7.26, 0.4, 16.56], [-11.43, -4.96, 16.67], [-3.64, 4.14, 16.78], [-13.54, -1.32, 17.09], [-5.55, 2.48, 17.21], [-3.98, 0.01, 17.31], [-9.99, -1.53, 17.48], [-3.36, 2.14, 17.84], [-1.66, 0.61, 18.02], [-5.36, 5.86, 18.12], [-9.96, -5.79, 18.24], [-9.71, -3.53, 18.55], [-12.07, -2.15, 18.66], [-6.09, 0.22, 18.76], [-11.81, -4.85, 19.2], [-3.98, 3.8, 19.3], [-9.71, -1.27, 19.74], [-3.72, 1.09, 19.84], [-6.1, 2.47, 19.96], [-5.82, 4.74, 20.25], [-10.42, -6.89, 20.4], [-14.12, -1.66, 20.43], [-12.45, -3.19, 20.68], [-5.81, 0.47, 21.03], [-11.8, -1.07, 21.17], [-10.23, -3.53, 21.37], [-2.25, 0.29, 21.38], [-2.01, 2.53, 21.73], [-4.38, 3.94, 21.87], [-8.56, -1.53, 21.99], [-4.1, 1.19, 22.39], [-6.42, 2.1, 22.52], [-12.22, -2.95, 22.95], [-13.87, -0.73, 22.89], [-0.89, 0.84, 23.19], [-10.78, -4.62, 23.48], [-10.43, -0.92, 23.52], [-8.84, -3.43, 24.09], [-4.74, 2.86, 23.89], [-8.26, -1.19, 24.26], [-4.19, 4.99, 24.74], [-2.61, 2.56, 24.46], [-12.37, -1.29, 24.62], [-4.74, 0.87, 24.81], [-6.93, 2.41, 25.1], [-11.15, -3.14, 25.21], [-14.34, -0.16, 25.16], [-6.6, -4.71, 6.54], [-7.35, 5.27, 6.81], [-11.87, -0.11, 7.11], [-8.8, -6.17, 7.13], [-8.58, -4.06, 7.58], [-0.55, -0.3, 7.71], [-6.74, -2.52, 7.61], [-10.44, 3.54, 8.07], [-6.11, -0.4, 8.22], [-4.39, -2.17, 8.43], [-8.22, 3.18, 8.36], [-2.55, -0.81, 8.45], [-10.02, 1.49, 8.82], [-7.12, -4.77, 9.15], [-6.46, 5.17, 9.22], [-12.12, 0.2, 9.65], [-9.22, -6.59, 9.74], [-10.06, 3.68, 10.24], [-6.48, -1.6, 10.26], [-1.25, -0.23, 10.37], [-8.66, 1.97, 10.73], [-3.11, -1.96, 10.89], [-6.82, 3.32, 10.93], [-12.81, 1.8, 11.14], [-6.21, 5.49, 11.46], [-6.94, -3.77, 11.64], [-10.62, 1.48, 11.75], [-5.08, -2.44, 11.88], [-4.82, -0.2, 12.2], [-9.63, -6.53, 12.31], [-8.91, 3.55, 12.41], [-6.92, -1.52, 12.85], [-1.54, -0.59, 12.95], [-12.53, 2.06, 13.39], [-6.54, 4.43, 13.49], [-3.64, -1.91, 13.6], [-11.1, 0.35, 13.91], [-5.55, -3.58, 14.03], [-9.25, 1.67, 14.13], [-9.99, -7.58, 14.31], [-8.62, 3.81, 14.67], [-9.37, -5.44, 14.84], [-5.36, -0.2, 14.94], [-7.52, -4.12, 15.06], [-7.26, -1.86, 15.37], [-1.92, -0.48, 15.48], [-11.35, 1.88, 15.59], [-6.92, 4.54, 16.03], [-3.98, -2.26, 16.12], [-9.71, -7.32, 16.56], [-8.99, 2.76, 16.67], [-6.09, -3.57, 16.78], [-5.83, -1.32, 17.09], [-7.99, -5.24, 17.21], [-11.69, 0.01, 17.31], [-2.28, -1.53, 17.48], [-11.06, 2.14, 17.84], [-9.37, 0.61, 18.02], [-7.8, -1.86, 18.12], [-7.52, 1.93, 18.24], [-7.26, 4.19, 18.55], [-4.36, -2.15, 18.66], [-13.79, 0.22, 18.76], [-9.37, 2.87, 19.2], [-6.43, -3.92, 19.3], [-2.0, -1.27, 19.74], [-11.43, 1.09, 19.84], [-8.56, -5.23, 20.02], [-8.28, -2.98, 20.26], [-7.99, 0.78, 20.43], [-6.44, -1.66, 20.48], [-4.73, -3.2, 20.64], [-13.5, 0.47, 21.04], [-4.12, -1.05, 21.18], [-7.8, 4.19, 21.28], [-9.96, 0.23, 21.45], [-9.72, 2.5, 21.7], [-6.85, -3.77, 21.87], [-6.09, 6.3, 21.87], [-11.8, 1.17, 22.38], [-8.84, -5.61, 22.73], [-4.48, -2.95, 22.85], [-6.24, -0.61, 23.02], [-8.57, 0.8, 23.23], [-8.27, 3.09, 23.38], [-2.69, -0.85, 23.43], [-6.4, 4.43, 23.63], [-6.97, -4.84, 23.88], [-5.8, 6.55, 24.12], [-6.38, -2.72, 24.6], [-10.15, 2.59, 24.43], [-4.58, -1.3, 24.43], [-12.09, 0.91, 24.9], [-10.28, -5.49, 25.51], [-8.62, 4.57, 25.07], [-6.7, -0.51, 25.71], [-7.46, 1.22, 36.43], [-8.68, -0.42, 33.37], [-9.48, 1.58, 30.33], [-8.66, -0.38, 27.76], [-4.22, 2.63, 36.43], [-5.43, 0.99, 33.37], [-6.27, 2.98, 30.23], [-5.41, 0.97, 27.15], [-11.12, -3.69, 36.43], [-2.19, 2.39, 33.37], [-3.04, 4.25, 30.51], [-2.26, 2.33, 26.95], [-10.3, 3.33, 36.43], [-11.52, 1.69, 33.37], [-7.09, -4.11, 30.34], [-11.39, 1.51, 27.14], [-7.05, 4.73, 36.43], [-8.27, 3.09, 33.37], [-9.13, 5.0, 30.35], [-8.19, 3.25, 27.13], [-13.96, -1.58, 36.43], [-5.02, 4.5, 33.37], [-5.7, 6.46, 30.45], [-4.77, 4.73, 27.31], [-10.71, -0.18, 36.43], [-11.93, -1.82, 33.37], [-12.71, 0.24, 30.51], [-11.88, -1.85, 28.11], [-7.87, -2.29, 36.43], [-9.09, -3.92, 33.37], [-9.74, -2.05, 30.51], [-9.25, -3.73, 26.9], [-4.63, -0.88, 36.43], [-5.84, -2.52, 33.37], [-6.52, -0.55, 30.35], [-6.11, -2.58, 27.26], [-1.38, 0.52, 36.43], [-2.6, -1.12, 33.37], [-3.4, 0.9, 30.39], [-2.52, -1.09, 27.77], [-8.28, -5.79, 36.43], [-14.76, 0.29, 33.37], [-10.38, -5.41, 30.25], [-9.43, -7.22, 27.33]], "largest_force_eV_per_A": 0.059}, "notes_on_the_results": {"warnings": ["YF₃'s bare levels, and so the dipole, are those of its partly filled plane, and may be far from a real surface's. So may the line-up, where the crystals hardly bond.", "The crystals have begun to react or mix, and the values include that. These atoms have lost at least half of their shortest bonds to their own crystal, and are bonded to the other: 1 F of YF₃ (from Y to Pm)."]}, "run_times": ["structure search with the learned potential PET-MAD and D3 (236 atoms): 1,205 s on 16 vCPUs (AMD EPYC).", "r²SCAN+rVV10 potentials and edges of a bulk crystal in our DFT code (16 atoms): 5 s on 16 vCPUs (AMD EPYC).", "HSE06 band edges of a bulk crystal in our DFT code (16 atoms): 9 s on 16 vCPUs (Intel Xeon).", "r²SCAN+rVV10 relaxation of a slab in our DFT code, 4 runs (44 to 236 atoms): 181 to 3,747 s each on 16 vCPUs (AMD EPYC, Intel Xeon).", "r²SCAN+rVV10 single point of a slab in our DFT code, 2 runs (192 to 236 atoms): 278 to 522 s each on 60 vCPUs (Intel Xeon).", "r²SCAN+rVV10 single point of a slab in our DFT code (44 atoms): 72 s on 16 vCPUs (AMD EPYC)."]}